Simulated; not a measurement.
{"series": "Selective deposition: Mo(cht)(CO)₃ [tricarbonyl(cycloheptatriene)molybdenum] on a layer of butanal on each surface", "what_changes": "the surface", "about": "These values are gathered from the members' own records, and the series may have further members that aren't given here. A pair of members is compared in the methods that have both. The methods disagree on it if two put it in opposite orders, each by more than any stated margin, and it's otherwise too close to tell if one is within that margin. Signs are counted likewise. A percentage is null where the mean size is within the margin. Agreement between methods doesn't show that they're right.", "quantities": [{"quantity": "the whole precursor's adsorption energy on the full layer, in eV", "methods_and_checks": ["Plane-wave PAW DFT on slabs in the DFT code. Learned potentials proposed the structures, r²SCAN+rVV10 converged them, and any other method is a single point on those. Energies have no zero-point terms. Each member has the fastest of its searched reactions, by transition-state theory at 250 °C and 10 Pa, so the sort can change along the series. A product can fall back until its by-product leaves, or until a further step uses it up, which is assumed to take a second. An H atom that splits off an arriving molecule on a metal is assumed not to return. The layer is one packing in a small periodic cell, on an ideal slab, and a missing molecule repeats in every cell. A real layer has a range of gaps, and boundaries and dirt, and can spread aside to make room. A co-reactant can also change it, as by hydrolysing a silane's remaining ligands. So these numbers don't say whether a real film grows. No barrier in a layer has been checked against a measurement. Forty cases on layers were searched again, from another seed and with twice the effort. In r²SCAN+rVV10, 76 bound states moved by 0.06 eV on average (5% of the binding), and three were lower by 0.2 to 0.9 eV. 126 reactions' tops moved by 0.15 eV (13% of their mean distance from the gas's level): 12 were lower by 0.2 to 1.3 eV, and 14 higher by 0.2 to 1.0. So the fastest rate at 250 °C moved over a hundredfold on 17 of 75 faces. Both searches share their potentials and their rules for sites, and can miss the same path. These are calculated steps on ideal slabs, and no forecast of whether or where a film grows, even where the methods agree. A rule that we built on such steps called 22 of 50 published cases of selective deposition rightly (44%), where always saying “no selectivity” gets 25."], "members": [{"member": "amorphous Si₃N₄ with 4.3 NH₂ and 4.3 NH per nm²", "r²SCAN+rVV10": -0.92, "rev-vdW-DF2": -0.82, "optB88-vdW": -1.09, "HSE06-D3(BJ)": -1.01, "ωB97M-V": -0.98}]}, {"quantity": "the energy of the fastest reaction's top on the full layer, from the reactants, in eV", "methods_and_checks": ["Plane-wave PAW DFT on slabs in the DFT code. Learned potentials proposed the structures, r²SCAN+rVV10 converged them, and any other method is a single point on those. Energies have no zero-point terms. Each member has the fastest of its searched reactions, by transition-state theory at 250 °C and 10 Pa, so the sort can change along the series. A product can fall back until its by-product leaves, or until a further step uses it up, which is assumed to take a second. An H atom that splits off an arriving molecule on a metal is assumed not to return. The layer is one packing in a small periodic cell, on an ideal slab, and a missing molecule repeats in every cell. A real layer has a range of gaps, and boundaries and dirt, and can spread aside to make room. A co-reactant can also change it, as by hydrolysing a silane's remaining ligands. So these numbers don't say whether a real film grows. No barrier in a layer has been checked against a measurement. Forty cases on layers were searched again, from another seed and with twice the effort. In r²SCAN+rVV10, 76 bound states moved by 0.06 eV on average (5% of the binding), and three were lower by 0.2 to 0.9 eV. 126 reactions' tops moved by 0.15 eV (13% of their mean distance from the gas's level): 12 were lower by 0.2 to 1.3 eV, and 14 higher by 0.2 to 1.0. So the fastest rate at 250 °C moved over a hundredfold on 17 of 75 faces. Both searches share their potentials and their rules for sites, and can miss the same path. These are calculated steps on ideal slabs, and no forecast of whether or where a film grows, even where the methods agree. A rule that we built on such steps called 22 of 50 published cases of selective deposition rightly (44%), where always saying “no selectivity” gets 25."], "members": [{"member": "amorphous Si₃N₄ with 4.3 NH₂ and 4.3 NH per nm²", "note": "Mo(cht)(CO)₃ → Mo(cht)(CO)₂* + CO.", "rev-vdW-DF2": 0.61, "optB88-vdW": 0.29, "HSE06-D3(BJ)": 0.46, "ωB97M-V": 0.45}]}, {"quantity": "the whole precursor's adsorption energy on the layer with one molecule missing, in eV", "methods_and_checks": ["Plane-wave PAW DFT on slabs in the DFT code. Learned potentials proposed the structures, r²SCAN+rVV10 converged them, and any other method is a single point on those. Energies have no zero-point terms. Each member has the fastest of its searched reactions, by transition-state theory at 250 °C and 10 Pa, so the sort can change along the series. A product can fall back until its by-product leaves, or until a further step uses it up, which is assumed to take a second. An H atom that splits off an arriving molecule on a metal is assumed not to return. The layer is one packing in a small periodic cell, on an ideal slab, and a missing molecule repeats in every cell. A real layer has a range of gaps, and boundaries and dirt, and can spread aside to make room. A co-reactant can also change it, as by hydrolysing a silane's remaining ligands. So these numbers don't say whether a real film grows. No barrier in a layer has been checked against a measurement. Forty cases on layers were searched again, from another seed and with twice the effort. In r²SCAN+rVV10, 76 bound states moved by 0.06 eV on average (5% of the binding), and three were lower by 0.2 to 0.9 eV. 126 reactions' tops moved by 0.15 eV (13% of their mean distance from the gas's level): 12 were lower by 0.2 to 1.3 eV, and 14 higher by 0.2 to 1.0. So the fastest rate at 250 °C moved over a hundredfold on 17 of 75 faces. Both searches share their potentials and their rules for sites, and can miss the same path. These are calculated steps on ideal slabs, and no forecast of whether or where a film grows, even where the methods agree. A rule that we built on such steps called 22 of 50 published cases of selective deposition rightly (44%), where always saying “no selectivity” gets 25."], "members": []}, {"quantity": "the energy of the fastest reaction's top on the layer with one molecule missing, from the reactants, in eV", "methods_and_checks": ["Plane-wave PAW DFT on slabs in the DFT code. Learned potentials proposed the structures, r²SCAN+rVV10 converged them, and any other method is a single point on those. Energies have no zero-point terms. Each member has the fastest of its searched reactions, by transition-state theory at 250 °C and 10 Pa, so the sort can change along the series. A product can fall back until its by-product leaves, or until a further step uses it up, which is assumed to take a second. An H atom that splits off an arriving molecule on a metal is assumed not to return. The layer is one packing in a small periodic cell, on an ideal slab, and a missing molecule repeats in every cell. A real layer has a range of gaps, and boundaries and dirt, and can spread aside to make room. A co-reactant can also change it, as by hydrolysing a silane's remaining ligands. So these numbers don't say whether a real film grows. No barrier in a layer has been checked against a measurement. Forty cases on layers were searched again, from another seed and with twice the effort. In r²SCAN+rVV10, 76 bound states moved by 0.06 eV on average (5% of the binding), and three were lower by 0.2 to 0.9 eV. 126 reactions' tops moved by 0.15 eV (13% of their mean distance from the gas's level): 12 were lower by 0.2 to 1.3 eV, and 14 higher by 0.2 to 1.0. So the fastest rate at 250 °C moved over a hundredfold on 17 of 75 faces. Both searches share their potentials and their rules for sites, and can miss the same path. These are calculated steps on ideal slabs, and no forecast of whether or where a film grows, even where the methods agree. A rule that we built on such steps called 22 of 50 published cases of selective deposition rightly (44%), where always saying “no selectivity” gets 25."], "members": []}]}